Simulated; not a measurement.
{"series": "Wet etching by H₂F₃⁻, with 3 further water molecules: SiF₃ bound to SiH₃ through a bridge", "what_changes": "the bridge", "about": "These values are gathered from the members' own records, and the series may have further members that aren't given here. A pair of members is compared in the methods that have both. The methods disagree on it if two put it in opposite orders, each by more than any stated margin, and it's otherwise too close to tell if one is within that margin. Signs are counted likewise. A percentage is null where the mean size is within the margin. Agreement between methods doesn't show that they're right.", "quantities": [{"quantity": "the free-energy barrier at 25 °C, in kJ/mol, as the largest rise from the separate reactants, their complex or an intermediate", "methods_and_checks": ["Each cluster is a free molecule, whose name gives the bond that breaks after a dash, or as atoms 1 and 2 of its SMILES, and one step's rate isn't a film's etch rate. The functionals' values are def2-TZVPD single points by PySCF 2.15.1, in SMD water unless another continuum is named, on B3LYP-D4's structures, which a learned potential proposed, and with B3LYP-D4's vibrations. Any CCSD(T) is Psi4 1.11's DLPNO, with MP2's correction to the basis limit and ωB97M-V's solvation. The separate reactants are the cluster alone, and the etchant with its waters, each at 1 mol/L but for water, which is pure. Every method's barrier is along the path whose top is the lowest found by ωB97M-V, though it may start from a minimum beside that path, and every method's highest free energy is on that same path, which needn't be the lowest by the other methods. These calculations missed their check against measurements. ωB97M-V's barriers are 13 kJ/mol (17%) off on average for molecules in water, and order 49 of 53 clearly different pairs rightly, but its differences are about as far off as the measured ones are large. Against films' etch rates it's 27 kJ/mol (30%) off for Si, Ge and their compounds, and 44 (54%) too low for metals' oxides. It orders only 24 of 35 clear pairs of films rightly, and wrongly makes nitride faster than silica in dilute HF, and Ge slower than Si in H₂O₂."], "members": [{"member": "SiF₃–OSiH₃", "note": "Associative.", "ωB97M-V": 25.0, "PBE0-D3(BJ)": 34.3, "r²SCAN-D4": 26.8, "LC-ωPBE-D3(BJ)": 33.7, "ωB97M-V in C-PCM": 34.3}, {"member": "SiF₃–NHSiH₃", "note": "Associative.", "ωB97M-V": 38.1, "PBE0-D3(BJ)": 37.0, "r²SCAN-D4": 38.2, "LC-ωPBE-D3(BJ)": 43.0, "ωB97M-V in C-PCM": 36.9}, {"member": "SiF₃–N(SiH₃)₂", "note": "Associative. Its record lists a doubt.", "ωB97M-V": 26.2, "PBE0-D3(BJ)": 39.7, "r²SCAN-D4": 27.8, "LC-ωPBE-D3(BJ)": 36.6, "ωB97M-V in C-PCM": 33.9}], "agreement": {"margin": 4.0, "all methods": {"on_each_member's_sign": {"agree": 3, "disagree": 0}, "on_each_pair's_order": {"agree": 0, "disagree": 0, "too_close_to_tell": 3}}, "PBE0-D3(BJ) against ωB97M-V": {"on_each_member's_sign": {"agree": 3, "disagree": 0}, "on_each_pair's_order": {"agree": 0, "disagree": 0, "too_close_to_tell": 3}, "mean_difference": 7.23, "mean_absolute_difference_as_percent_of_the_mean_size": 26.8, "mean_absolute_difference_in_changes_between_members_as_percent_of_their_mean_size": 111.5}, "r²SCAN-D4 against ωB97M-V": {"on_each_member's_sign": {"agree": 3, "disagree": 0}, "on_each_pair's_order": {"agree": 2, "disagree": 0, "too_close_to_tell": 1}, "mean_difference": 1.17, "mean_absolute_difference_as_percent_of_the_mean_size": 3.9, "mean_absolute_difference_in_changes_between_members_as_percent_of_their_mean_size": 13.0}, "LC-ωPBE-D3(BJ) against ωB97M-V": {"on_each_member's_sign": {"agree": 3, "disagree": 0}, "on_each_pair's_order": {"agree": 2, "disagree": 0, "too_close_to_tell": 1}, "mean_difference": 8.0, "mean_absolute_difference_as_percent_of_the_mean_size": 26.9, "mean_absolute_difference_in_changes_between_members_as_percent_of_their_mean_size": 42.0}, "ωB97M-V in C-PCM against ωB97M-V": {"on_each_member's_sign": {"agree": 3, "disagree": 0}, "on_each_pair's_order": {"agree": 0, "disagree": 0, "too_close_to_tell": 3}, "mean_difference": 5.27, "mean_absolute_difference_as_percent_of_the_mean_size": 20.4, "mean_absolute_difference_in_changes_between_members_as_percent_of_their_mean_size": 80.2}}}, {"quantity": "the path's highest free energy above the separate reactants at 25 °C, in kJ/mol", "methods_and_checks": ["Each cluster is a free molecule, whose name gives the bond that breaks after a dash, or as atoms 1 and 2 of its SMILES, and one step's rate isn't a film's etch rate. The functionals' values are def2-TZVPD single points by PySCF 2.15.1, in SMD water unless another continuum is named, on B3LYP-D4's structures, which a learned potential proposed, and with B3LYP-D4's vibrations. Any CCSD(T) is Psi4 1.11's DLPNO, with MP2's correction to the basis limit and ωB97M-V's solvation. The separate reactants are the cluster alone, and the etchant with its waters, each at 1 mol/L but for water, which is pure. Every method's barrier is along the path whose top is the lowest found by ωB97M-V, though it may start from a minimum beside that path, and every method's highest free energy is on that same path, which needn't be the lowest by the other methods. These calculations missed their check against measurements. ωB97M-V's barriers are 13 kJ/mol (17%) off on average for molecules in water, and order 49 of 53 clearly different pairs rightly, but its differences are about as far off as the measured ones are large. Against films' etch rates it's 27 kJ/mol (30%) off for Si, Ge and their compounds, and 44 (54%) too low for metals' oxides. It orders only 24 of 35 clear pairs of films rightly, and wrongly makes nitride faster than silica in dilute HF, and Ge slower than Si in H₂O₂."], "members": [{"member": "SiF₃–OSiH₃", "ωB97M-V": 21.8, "PBE0-D3(BJ)": 33.6, "r²SCAN-D4": 20.8, "LC-ωPBE-D3(BJ)": 33.7, "ωB97M-V in C-PCM": 34.3}, {"member": "SiF₃–NHSiH₃", "ωB97M-V": 27.8, "PBE0-D3(BJ)": 33.4, "r²SCAN-D4": 22.4, "LC-ωPBE-D3(BJ)": 33.3, "ωB97M-V in C-PCM": 36.9}, {"member": "SiF₃–N(SiH₃)₂", "ωB97M-V": 26.2, "PBE0-D3(BJ)": 39.7, "r²SCAN-D4": 27.8, "LC-ωPBE-D3(BJ)": 36.6, "ωB97M-V in C-PCM": 33.9}], "agreement": {"margin": 4.0, "all methods": {"on_each_member's_sign": {"agree": 3, "disagree": 0}, "on_each_pair's_order": {"agree": 0, "disagree": 0, "too_close_to_tell": 3}}, "PBE0-D3(BJ) against ωB97M-V": {"on_each_member's_sign": {"agree": 3, "disagree": 0}, "on_each_pair's_order": {"agree": 1, "disagree": 0, "too_close_to_tell": 2}, "mean_difference": 10.3, "mean_absolute_difference_as_percent_of_the_mean_size": 40.8, "mean_absolute_difference_in_changes_between_members_as_percent_of_their_mean_size": null}, "r²SCAN-D4 against ωB97M-V": {"on_each_member's_sign": {"agree": 3, "disagree": 0}, "on_each_pair's_order": {"agree": 1, "disagree": 0, "too_close_to_tell": 2}, "mean_difference": -1.6, "mean_absolute_difference_as_percent_of_the_mean_size": 10.6, "mean_absolute_difference_in_changes_between_members_as_percent_of_their_mean_size": null}, "LC-ωPBE-D3(BJ) against ωB97M-V": {"on_each_member's_sign": {"agree": 3, "disagree": 0}, "on_each_pair's_order": {"agree": 0, "disagree": 0, "too_close_to_tell": 3}, "mean_difference": 9.27, "mean_absolute_difference_as_percent_of_the_mean_size": 36.7, "mean_absolute_difference_in_changes_between_members_as_percent_of_their_mean_size": null}, "ωB97M-V in C-PCM against ωB97M-V": {"on_each_member's_sign": {"agree": 3, "disagree": 0}, "on_each_pair's_order": {"agree": 0, "disagree": 0, "too_close_to_tell": 3}, "mean_difference": 9.77, "mean_absolute_difference_as_percent_of_the_mean_size": 38.7, "mean_absolute_difference_in_changes_between_members_as_percent_of_their_mean_size": null}}}]}